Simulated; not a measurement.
{"material": "P6₃/mmc InGaO₃(0001) on P-6c2 BaTiSi₃O₉(0001)", "family": "junctions of semiconductors and insulators", "design": {"substrate": "BaTiSi3O9", "film": "InGaO3", "fit": 1}, "method": "One abrupt interface between two stoichiometric slabs in vacuum, at 0 K, with the film strained to the substrate. Indices are on the axes of each space group's standard setting. Each crystal was relaxed beforehand in r²SCAN+rVV10 in VASP. The learned potential PET-MAD ranked its faces and endings, and with D3 chose the arrangement, and but for magnetic metals and some other magnets set the film's thinning and inner displacements and each slab's far face, which DFT holds as they are. r²SCAN+rVV10 in our DFT code (PAW, 480 eV, dipole correction) relaxed up to 6 Å on each side of the interface, and the same atoms of each slab alone, for up to three pairs of endings. The values are those of the pair with the highest work of separation less the cost of its two cuts, which is the potential's less what the bare slabs gain in DFT. That pair's bare film is then compared, by its shape, with a table, made once beforehand, of the substrates that this library's calculations relaxed for the same cut of its face. Here the most like of them lies clearly above the lowest in a cell that tiles this one, of those with no more paired anions. So the film is also started from that lowest slab, strained to fit, and relaxed and run in the same way as the search's. It ends 0.17 J/m² lower, so the work of separation, the film's bare levels and the dipole are that film's. The field that carries the film's band edges to the interface in the joined cell is still fitted with the search's own film. Band edges are those of the unstrained bulk crystals in HSE06, plus any spin–orbit shift, lined up by the atoms' potentials in each slab's middle, and followed to the interface along any field there. The spin–orbit shifts of BaTiSi₃O₉ and InGaO₃ are from r²SCAN in VASP.", "check_against_measurements": {"summary": "The valence offsets were compared with published measurements on 103 pairs, whatever face was measured, and the conduction offsets on 40, many of them derived from measured gaps. They were 0.91 and 0.93 eV off (root mean square). Half of the valence offsets were within 0.38 eV, but 19 missed by over 1 eV, and the worst by 3.9 eV. Sorted afterwards, those with a face that is said to be made neutral by a partly filled plane, or with a warning of a field, did no better than predicting no change, and those with a gap of over 6 eV were about 1.2 eV off. The work and the dipole are unchecked. About a fifth of the library was added after this comparison: most of its magnets, ordered alloys and semimetals, every crystal of over 24 atoms, and those with Pr, Nd or a noble gas.", "properties": {"valence offset": {"bar": "missed, with a mean error in a change of 0.92 eV, against a bar of 0.35 and 1.76 for predicting no change", "least_change_taken_as_resolved": "0.95 eV"}, "conduction offset": {"bar": "missed, with a mean error in a change of 0.70 eV, against a bar of 0.35 and 1.42 for predicting no change", "least_change_taken_as_resolved": "0.95 eV"}}}, "warnings": ["Only those faces of BaTiSi₃O₉ that have small cells were tried, so it may have one of lower energy.", "Nothing tests how far the two crystals would react in time, or whether this interface could be grown. Other faces, endings or oxygen contents can give very different values."], "caution": "Some of these results are doubtful; see the notes after them.", "substrate": {"formula": "BaTiSi3O9", "space_group": "P-6c2", "lattice_lengths_A": [6.63, 6.63, 9.784], "face": "(0001)", "cells_in_the_ending": 2, "outer_planes_before_relaxing": "O₃, Si₆O₆ at 1.3 Å, O₆ at 2.7 Å", "on_the_relaxed_bare_face": "each element's outermost atom lies at a depth of 0.0 Å for O, 0.6 Å for Si, 3.1 Å for Ba and 3.2 Å for Ti", "hse06_gap_eV": 5.07, "r2scan_rvv10_gap_without_spin_orbit_coupling_eV": 3.72, "spin_orbit_coupling_included": true, "bare_ionisation_energy_eV": null, "bare_electron_affinity_eV": null}, "film": {"formula": "InGaO3", "space_group": "P6_3/mmc", "lattice_lengths_A": [3.322, 3.322, 12.027], "face": "(0001)", "cells_in_the_ending": 2, "outer_planes_before_relaxing": "GaO, O₂ at 2.0 Å", "on_the_relaxed_bare_face": "each element's outermost atom lies at a depth of 0.0 Å for O, 0.7 Å for Ga and 3.3 Å for In", "note": "The lattice lengths are the unstrained crystal's, and the bare levels the strained film's.", "hse06_gap_eV": 3.29, "r2scan_rvv10_gap_without_spin_orbit_coupling_eV": 2.19, "spin_orbit_coupling_included": true, "bare_ionisation_energy_eV": 10.1, "bare_electron_affinity_eV": 6.81}, "fit": "8 cells of InGaO₃(0001) on 2 of BaTiSi₃O₉(0001), with [11-20] along [11-20], in 76.1 Å² and 232 atoms; the film is strained by −0.2% and −0.2% in the plane and +0.3% along its normal", "values": {"valence_offset_eV": -0.38, "conduction_offset_eV": -2.16, "work_of_separation_J_per_m2": null, "shortest_distance_across_A": 1.58, "interface_dipole_eV": null, "alignment": "staggered (type II), with the lower conduction edge in InGaO₃ and the higher valence edge in BaTiSi₃O₉"}, "standard_errors": {}, "definitions": {"valence_offset_eV": "The film's valence edge less the substrate's.", "conduction_offset_eV": "The film's conduction edge less the substrate's.", "work_of_separation_J_per_m2": "The energy to part the interface into two relaxed slabs, with the film still strained.", "shortest_distance_across_A": "The shortest distance between an atom of the substrate and one of the film.", "interface_dipole_eV": "How far joining raises the film's levels against the substrate's, from where a common vacuum level puts them."}, "search": ["BaTiSi₃O₉(0001) is made neutral by a partly filled outer plane, and ends, before relaxing and in 2 cells of its face, in O₃, Si₆O₆ at 1.3 Å, O₆ at 2.7 Å", "InGaO₃(0001) is made neutral by a partly filled outer plane, and ends, before relaxing and in 2 cells of its face, in GaO, O₂ at 2.0 Å"], "other_endings": null, "bonding": "shortest distance across 1.58 Å (O–Si, the film's atom first); contacts within 1.17 times their covalent radii and 0.7 Å of both atoms' shortest: O–Si 3.9 per nm² at 1.58–1.69 Å, Ga–O 6.6 per nm² at 1.82–2.01 Å", "structure": {"cell_A": [[6.63, 0.0, 0.0], [0.0, 11.484, 0.0], [0.0, 0.0, 53.76]], "symbols": "O O O Ba Ti Ba Ti O O O O O O Si Si Si O O O Si Si Si O O O O O O O O O Ba Ti Ba Ti O O O O O O Si Si Si O O O Si Si Si O O O O O O O O O Ba Ti Ba Ti O O O O O O Si Si Si O O O Si Si Si O O O O O O O O O Ba Ti Ba Ti O O O O O O Si Si Si O O O Si Si Si O O O O O O Ga O O O In In O O Ga O Ga O O O In In O O Ga O Ga O O O In In O O O Ga Ga O O O In In O O Ga O Ga O O O In In O O Ga O Ga O O O In In O O O Ga Ga O O O In In O O Ga O Ga O O O In In O O Ga O Ga O O O In In O O O Ga Ga O O O In In O O Ga O Ga O O O In In O O Ga O Ga O O O In In O O O Ga", "substrate_atoms": 112, "positions_from_the_learned_potential_A": [[3.29, 9.59, 7.44], [6.51, 2.59, 7.54], [5.57, 5.21, 7.72], [0.02, 0.51, 8.7], [3.3, 9.65, 9.08], [3.5, 5.8, 8.73], [6.35, 3.94, 8.64], [4.16, 8.16, 9.83], [1.56, 9.63, 9.79], [4.17, 11.18, 9.75], [0.73, 2.52, 10.0], [4.8, 3.75, 9.79], [0.95, 5.21, 9.69], [1.61, 2.35, 11.3], [3.82, 0.32, 11.22], [4.48, 3.18, 11.25], [2.27, 0.82, 11.23], [4.83, 1.59, 11.37], [2.87, 3.38, 11.44], [4.98, 7.99, 11.23], [0.57, 5.94, 11.07], [1.15, 8.9, 11.19], [5.63, 6.49, 11.1], [1.5, 7.31, 11.15], [6.17, 9.1, 11.3], [1.75, 9.64, 12.48], [4.18, 10.84, 12.45], [4.05, 8.08, 12.53], [5.1, 3.98, 12.49], [0.88, 5.14, 12.44], [0.74, 2.35, 12.65], [0.0, 0.0, 13.63], [3.32, 9.57, 13.63], [3.32, 5.74, 13.63], [6.63, 3.83, 13.63], [4.92, 9.63, 14.73], [2.46, 10.93, 14.73], [2.57, 8.15, 14.73], [1.6, 3.89, 14.73], [5.77, 5.18, 14.73], [5.88, 2.41, 14.73], [5.0, 2.31, 16.08], [2.82, 0.25, 16.08], [2.12, 3.18, 16.08], [4.36, 0.8, 16.08], [1.82, 1.57, 16.08], [3.76, 3.38, 16.08], [1.69, 8.06, 16.08], [6.13, 5.99, 16.08], [5.44, 8.92, 16.08], [1.05, 6.54, 16.08], [5.14, 7.31, 16.08], [0.44, 9.12, 16.08], [2.57, 8.15, 17.42], [4.92, 9.63, 17.42], [2.46, 10.93, 17.42], [5.88, 2.41, 17.42], [1.6, 3.89, 17.42], [5.77, 5.18, 17.42], [0.0, 0.0, 18.52], [3.32, 9.57, 18.52], [3.32, 5.74, 18.52], [6.63, 3.83, 18.52], [4.06, 8.15, 19.63], [1.71, 9.63, 19.63], [4.17, 10.93, 19.63], [0.75, 2.41, 19.63], [5.03, 3.89, 19.63], [0.86, 5.18, 19.63], [1.63, 2.31, 20.97], [3.81, 0.25, 20.97], [4.51, 3.18, 20.97], [2.27, 0.8, 20.97], [4.81, 1.57, 20.97], [2.87, 3.38, 20.97], [4.94, 8.06, 20.97], [0.5, 5.99, 20.97], [1.19, 8.92, 20.97], [5.58, 6.54, 20.97], [1.49, 7.31, 20.97], [6.19, 9.12, 20.97], [1.7, 9.64, 22.3], [4.12, 10.9, 22.31], [4.07, 8.18, 22.31], [5.06, 3.89, 22.29], [0.83, 5.2, 22.32], [0.78, 2.43, 22.31], [6.6, 11.45, 23.47], [3.24, 9.52, 23.43], [3.33, 5.67, 23.36], [0.02, 3.82, 23.43], [4.8, 9.82, 24.61], [2.37, 10.89, 24.56], [2.47, 8.01, 24.42], [1.45, 4.07, 24.62], [5.63, 4.93, 24.68], [6.14, 2.3, 24.48], [4.99, 2.36, 25.58], [2.87, 0.35, 25.75], [2.28, 3.22, 25.7], [4.42, 0.82, 25.63], [1.87, 1.63, 25.89], [3.72, 3.16, 24.92], [1.63, 7.89, 25.82], [5.86, 6.06, 25.78], [5.5, 8.85, 25.64], [0.77, 6.48, 26.01], [5.14, 7.36, 25.12], [0.48, 9.06, 25.68], [5.0, 8.96, 27.21], [2.91, 11.12, 27.25], [2.49, 3.94, 27.11], [3.59, 2.16, 45.61], [4.35, 0.69, 46.32], [2.39, 11.03, 43.76], [3.95, 2.37, 43.84], [0.73, 0.5, 42.8], [3.97, 0.46, 42.64], [4.01, 10.06, 41.63], [5.64, 1.43, 41.71], [4.0, 10.05, 39.71], [0.68, 0.48, 39.71], [5.66, 1.44, 39.71], [4.0, 0.48, 39.71], [4.0, 10.05, 37.75], [5.66, 1.44, 37.75], [0.68, 0.48, 36.69], [4.0, 0.48, 36.69], [2.34, 11.01, 35.64], [4.0, 2.39, 35.64], [2.34, 11.01, 33.68], [0.68, 0.48, 33.68], [4.0, 2.39, 33.68], [4.0, 0.48, 33.68], [2.37, 10.97, 31.75], [3.89, 2.46, 31.68], [0.61, 0.5, 30.95], [3.95, 0.53, 30.74], [4.16, 10.16, 29.54], [5.62, 1.35, 29.79], [6.37, 11.46, 27.34], [4.8, 10.74, 27.87], [5.25, 10.77, 45.61], [6.01, 9.3, 46.32], [4.04, 8.16, 43.76], [5.61, 10.98, 43.84], [2.38, 9.12, 42.8], [5.63, 9.08, 42.64], [5.67, 7.18, 41.63], [0.67, 10.04, 41.71], [5.66, 7.18, 39.71], [2.34, 9.09, 39.71], [0.68, 10.05, 39.71], [5.66, 9.09, 39.71], [5.66, 7.18, 37.75], [0.68, 10.05, 37.75], [2.34, 9.09, 36.69], [5.66, 9.09, 36.69], [4.0, 8.13, 35.64], [5.66, 11.01, 35.64], [4.0, 8.13, 33.68], [2.34, 9.09, 33.68], [5.66, 11.01, 33.68], [5.66, 9.09, 33.68], [4.03, 8.21, 31.75], [5.62, 10.91, 31.78], [2.41, 9.08, 30.62], [5.72, 9.08, 30.65], [5.44, 7.27, 29.5], [0.84, 10.14, 29.61], [2.59, 8.02, 27.07], [1.29, 11.44, 28.26], [0.28, 7.9, 45.61], [1.04, 6.43, 46.32], [5.7, 5.29, 43.76], [0.64, 8.11, 43.84], [4.04, 6.25, 42.8], [0.65, 6.21, 42.64], [0.69, 4.31, 41.63], [2.33, 7.17, 41.71], [0.68, 4.31, 39.71], [4.0, 6.22, 39.71], [2.34, 7.18, 39.71], [0.68, 6.22, 39.71], [0.68, 4.31, 37.75], [2.34, 7.18, 37.75], [4.0, 6.22, 36.69], [0.68, 6.22, 36.69], [5.66, 5.26, 35.64], [0.68, 8.13, 35.64], [5.66, 5.26, 33.68], [4.0, 6.22, 33.68], [0.68, 8.13, 33.68], [0.68, 6.22, 33.68], [5.69, 5.26, 31.71], [0.73, 8.06, 31.59], [4.03, 6.21, 30.88], [0.71, 6.2, 30.46], [0.64, 4.32, 29.6], [2.68, 7.2, 29.54], [4.9, 5.88, 27.15], [4.03, 7.47, 28.07], [1.93, 5.03, 45.61], [2.7, 3.56, 46.32], [0.73, 2.42, 43.76], [2.3, 5.24, 43.84], [5.7, 3.37, 42.8], [2.31, 3.33, 42.64], [2.35, 1.44, 41.63], [3.99, 4.3, 41.71], [2.34, 1.44, 39.71], [5.66, 3.35, 39.71], [4.0, 4.31, 39.71], [2.34, 3.35, 39.71], [2.34, 1.44, 37.75], [4.0, 4.31, 37.75], [5.66, 3.35, 36.69], [2.34, 3.35, 36.69], [0.68, 2.39, 35.64], [2.34, 5.26, 35.64], [0.68, 2.39, 33.68], [5.66, 3.35, 33.68], [2.34, 5.26, 33.68], [2.34, 3.35, 33.68], [0.72, 2.44, 31.76], [2.33, 5.27, 31.7], [5.68, 3.31, 30.6], [2.27, 3.35, 30.51], [2.11, 1.2, 29.51], [4.02, 4.29, 29.55], [5.32, 2.98, 27.02], [4.19, 4.2, 27.72]], "relaxed_positions_A": [[3.29, 9.59, 7.44], [6.51, 2.59, 7.54], [5.57, 5.21, 7.72], [0.02, 0.51, 8.7], [3.3, 9.65, 9.08], [3.5, 5.8, 8.73], [6.35, 3.94, 8.64], [4.16, 8.16, 9.83], [1.56, 9.63, 9.79], [4.17, 11.18, 9.75], [0.73, 2.52, 10.0], [4.8, 3.75, 9.79], [0.95, 5.21, 9.69], [1.61, 2.35, 11.3], [3.82, 0.32, 11.22], [4.48, 3.18, 11.25], [2.27, 0.82, 11.23], [4.83, 1.59, 11.37], [2.87, 3.38, 11.44], [4.98, 7.99, 11.23], [0.57, 5.94, 11.07], [1.15, 8.9, 11.19], [5.63, 6.49, 11.1], [1.5, 7.31, 11.15], [6.17, 9.1, 11.3], [1.75, 9.64, 12.48], [4.18, 10.84, 12.45], [4.05, 8.08, 12.53], [5.1, 3.98, 12.49], [0.88, 5.14, 12.44], [0.74, 2.35, 12.65], [0.0, 0.0, 13.63], [3.32, 9.57, 13.63], [3.32, 5.74, 13.63], [6.63, 3.83, 13.63], [4.92, 9.63, 14.73], [2.46, 10.93, 14.73], [2.57, 8.15, 14.73], [1.6, 3.89, 14.73], [5.77, 5.18, 14.73], [5.88, 2.41, 14.73], [5.0, 2.31, 16.08], [2.82, 0.25, 16.08], [2.12, 3.18, 16.08], [4.36, 0.8, 16.08], [1.82, 1.57, 16.08], [3.76, 3.38, 16.08], [1.69, 8.06, 16.08], [6.13, 5.99, 16.08], [5.44, 8.92, 16.08], [1.05, 6.54, 16.08], [5.14, 7.31, 16.08], [0.44, 9.12, 16.08], [2.57, 8.15, 17.42], [4.92, 9.63, 17.42], [2.46, 10.93, 17.42], [5.88, 2.41, 17.42], [1.6, 3.89, 17.42], [5.77, 5.18, 17.42], [0.0, 0.0, 18.52], [3.32, 9.57, 18.52], [3.32, 5.74, 18.52], [6.63, 3.83, 18.52], [4.06, 8.15, 19.63], [1.71, 9.63, 19.63], [4.17, 10.93, 19.63], [0.75, 2.41, 19.63], [5.03, 3.89, 19.63], [0.86, 5.18, 19.63], [1.63, 2.31, 20.97], [3.81, 0.25, 20.97], [4.51, 3.18, 20.97], [2.27, 0.8, 20.97], [4.81, 1.57, 20.97], [2.87, 3.38, 20.97], [4.94, 8.06, 20.97], [0.5, 5.99, 20.97], [1.19, 8.92, 20.97], [5.58, 6.54, 20.97], [1.49, 7.31, 20.97], [6.19, 9.12, 20.97], [1.7, 9.64, 22.31], [4.12, 10.91, 22.31], [4.08, 8.18, 22.32], [5.05, 3.88, 22.3], [0.83, 5.21, 22.33], [0.79, 2.43, 22.32], [6.6, 11.45, 23.43], [3.25, 9.53, 23.42], [3.33, 5.68, 23.35], [0.02, 3.81, 23.42], [4.8, 9.84, 24.61], [2.37, 10.91, 24.55], [2.48, 8.02, 24.42], [1.45, 4.07, 24.63], [5.63, 4.93, 24.69], [6.14, 2.29, 24.49], [4.99, 2.36, 25.58], [2.86, 0.35, 25.75], [2.28, 3.22, 25.7], [4.41, 0.82, 25.66], [1.86, 1.64, 25.91], [3.72, 3.15, 24.93], [1.64, 7.91, 25.81], [5.87, 6.07, 25.77], [5.51, 8.86, 25.63], [0.78, 6.5, 26.01], [5.15, 7.37, 25.1], [0.48, 9.07, 25.67], [5.01, 8.97, 27.2], [2.89, 11.11, 27.24], [2.5, 3.96, 27.12], [3.6, 2.17, 45.6], [4.37, 0.7, 46.3], [2.4, 11.04, 43.74], [3.97, 2.38, 43.83], [0.74, 0.51, 42.78], [3.98, 0.47, 42.62], [4.02, 10.07, 41.61], [5.66, 1.44, 41.69], [4.01, 10.06, 39.69], [0.7, 0.49, 39.69], [5.67, 1.45, 39.69], [4.01, 0.49, 39.69], [4.01, 10.06, 37.73], [5.67, 1.45, 37.73], [0.7, 0.49, 36.68], [4.01, 0.49, 36.68], [2.35, 11.02, 35.62], [4.01, 2.4, 35.62], [2.35, 11.02, 33.66], [0.7, 0.49, 33.66], [4.01, 2.4, 33.66], [4.01, 0.49, 33.66], [2.39, 10.98, 31.74], [3.9, 2.47, 31.67], [0.62, 0.51, 30.94], [3.97, 0.54, 30.71], [4.16, 10.17, 29.52], [5.64, 1.37, 29.78], [6.36, 11.47, 27.34], [4.78, 10.75, 27.83], [5.26, 10.78, 45.6], [6.02, 9.31, 46.3], [4.06, 8.17, 43.74], [5.62, 10.99, 43.83], [2.4, 9.13, 42.78], [5.64, 9.09, 42.62], [5.68, 7.19, 41.61], [0.68, 10.05, 41.69], [5.67, 7.19, 39.69], [2.35, 9.1, 39.69], [0.7, 10.06, 39.69], [5.67, 9.1, 39.69], [5.67, 7.19, 37.73], [0.7, 10.06, 37.73], [2.35, 9.1, 36.68], [5.67, 9.1, 36.68], [4.01, 8.14, 35.62], [5.67, 11.02, 35.62], [4.01, 8.14, 33.66], [2.35, 9.1, 33.66], [5.67, 11.02, 33.66], [5.67, 9.1, 33.66], [4.04, 8.22, 31.73], [5.63, 10.92, 31.76], [2.42, 9.09, 30.6], [5.73, 9.1, 30.62], [5.45, 7.28, 29.48], [0.85, 10.15, 29.59], [2.59, 8.04, 27.07], [1.28, 11.45, 28.24], [0.29, 7.91, 45.6], [1.05, 6.44, 46.3], [5.71, 5.3, 43.74], [0.65, 8.12, 43.83], [4.05, 6.26, 42.78], [0.67, 6.22, 42.62], [0.71, 4.32, 41.61], [2.34, 7.18, 41.69], [0.7, 4.32, 39.69], [4.01, 6.23, 39.69], [2.35, 7.19, 39.69], [0.7, 6.23, 39.69], [0.7, 4.32, 37.73], [2.35, 7.19, 37.73], [4.01, 6.23, 36.68], [0.7, 6.23, 36.68], [5.67, 5.27, 35.62], [0.7, 8.14, 35.62], [5.67, 5.27, 33.66], [4.01, 6.23, 33.66], [0.7, 8.14, 33.66], [0.7, 6.23, 33.66], [5.71, 5.28, 31.7], [0.74, 8.08, 31.59], [4.04, 6.22, 30.86], [0.72, 6.21, 30.45], [0.66, 4.33, 29.59], [2.68, 7.2, 29.53], [4.9, 5.89, 27.14], [4.04, 7.48, 28.05], [1.95, 5.04, 45.6], [2.71, 3.57, 46.3], [0.74, 2.43, 43.74], [2.31, 5.25, 43.83], [5.71, 3.38, 42.78], [2.32, 3.34, 42.62], [2.36, 1.45, 41.61], [4.0, 4.31, 41.69], [2.35, 1.45, 39.69], [5.67, 3.36, 39.69], [4.01, 4.32, 39.69], [2.35, 3.36, 39.69], [2.35, 1.45, 37.73], [4.01, 4.32, 37.73], [5.67, 3.36, 36.68], [2.35, 3.36, 36.68], [0.7, 2.4, 35.62], [2.35, 5.27, 35.62], [0.7, 2.4, 33.66], [5.67, 3.36, 33.66], [2.35, 5.27, 33.66], [2.35, 3.36, 33.66], [0.74, 2.45, 31.75], [2.34, 5.28, 31.69], [5.69, 3.33, 30.59], [2.29, 3.36, 30.49], [2.13, 1.21, 29.49], [4.04, 4.31, 29.54], [5.34, 2.99, 27.02], [4.2, 4.22, 27.71]], "largest_force_eV_per_A": 0.018}, "notes_on_the_results": {"warnings": ["BaTiSi₃O₉'s bare levels, and so the dipole, are those of its partly filled plane, and may be far from a real surface's. So may the line-up, where the crystals hardly bond.", "InGaO₃'s bare levels, and so the dipole, are those of its partly filled plane, and may be far from a real surface's. So may the line-up, where the crystals hardly bond.", "The joined cell has rearranged, moving an atom of Ga in InGaO₃ by 2.4 Å, and another search could end elsewhere.", "The crystals have begun to react or mix, and the values include that. These atoms have lost at least half of their shortest bonds to their own crystal, and are bonded to the other: 2 O of InGaO₃ (from Ga to Si).", "Alone, the slab of BaTiSi₃O₉ has rearranged, moving an atom of O by 2.5 Å. Its bare levels are that slab's, and the work is measured against it.", "Alone, the slab of InGaO₃ has rearranged, moving an atom of O by 2.5 Å. Its bare levels are that slab's, and the work is measured against it.", "The joined cell is the search's own, and wasn't started again from the lower bare film, so it may not be the lowest. A lower one would have a higher work, and could have another line-up and dipole.", "The comparison with measurements had each search's own bare slabs and joined cell, so it doesn't test a work that is found this way."], "why_null": "Values of bare_ionisation_energy_eV, bare_electron_affinity_eV, work_of_separation_J_per_m2, interface_dipole_eV and other_endings that aren't known to be sound are left out."}, "run_times": ["structure search with the learned potential PET-MAD and D3 (232 atoms): 899 s on 16 vCPUs (AMD EPYC).", "r²SCAN+rVV10 potentials and edges of a bulk crystal in our DFT code, 2 runs (10 to 28 atoms): 6 to 8 s each on 16 vCPUs (AMD EPYC).", "HSE06 band edges of a bulk crystal in our DFT code (28 atoms): 24 s on 60 vCPUs (Intel Xeon).", "HSE06 band edges of a bulk crystal in our DFT code (10 atoms): 8 s on 16 vCPUs (AMD EPYC).", "r²SCAN+rVV10 relaxation of a slab in our DFT code, 5 runs (112 to 232 atoms): 201 to 3,179 s each on 16 vCPUs (Intel Xeon).", "r²SCAN+rVV10 single point of a slab in our DFT code, 5 runs (112 to 232 atoms): 63 to 435 s each on 16 vCPUs (Intel Xeon).", "r²SCAN+rVV10 relaxation of the film that starts from the table's slab in our DFT code (120 atoms): 152 s on 16 vCPUs (Intel Xeon).", "r²SCAN+rVV10 single point of the film that starts from the table's slab in our DFT code (120 atoms): 187 s on 16 vCPUs (Intel Xeon).", "HSE06 band edges of BaTiSi₃O₉, at listed points and over the zone, in our DFT code (28 atoms): 31 s on 16 vCPUs (AMD EPYC).", "HSE06 band edges of InGaO₃, at listed points and over the zone, in our DFT code (10 atoms): 13 s on 16 vCPUs (AMD EPYC)."]}